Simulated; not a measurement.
{"subject": "Diffusion of the W interstitial along the coincidence interface of tetragonal WSi2(110) with N-terminated TiN(111)", "series": ["Interstitials diffusing along the coincidence interface of tetragonal WSi2(110) with N-terminated TiN(111), in which the moving element changes", "Diffusion of the W interstitial along interfaces of WSi2 (C11b), in which the liner or cap changes"], "method": "Plane-wave PAW r²SCAN, at a cutoff of 510 eV, with no spin–orbit coupling, zero-point energy, tunnelling or entropy. The periodic cell has 141 sites and one defect, 9.0 Å from its images. Its size is fixed, as are the atoms at its second interface, 14.3 Å away through the WSi2 and 9.5 Å on the other side. The perfect crystal's cell has 81 sites, and meshes that are about as dense. The perfect crystal's lowest form was also relaxed in r²SCAN in a cell of 432 sites. That changes its lowest energy by -0.39 eV in r²SCAN, -0.32 eV in PBEsol and -0.30 eV in RPBE, and the segregation energies count from there. The perfect crystal's barriers are still the smaller cell's. A learned potential proposed the defect's forms and the hops between them, some of several atoms at once, from 4.5 Å into the WSi2, where heights are negative, to 1.0 Å beyond the interface. An optimiser of ours then relaxed on r²SCAN's forces the forms that might be lowest, and the forms and saddles of the lowest routes, aiming at 0.03 eV/Å, on 6 k-points and with a Gaussian smearing of 0.25 eV. Those runs had no spin. For some lesser hop it found only a path that stays under the route's top, and no saddle. Each relaxed hop was traced from end to end, in steps that move no atom by more than about 1 Å, so a short one may have no points but its ends and its top. No frequencies were calculated. Each energy is a single point on 35 k-points, with a search for lower electronic states, extrapolated from a smearing of 0.15 eV. There the program solves a few k-points and interpolates to the rest, and the search's trials take a coarser mesh. The other methods are such single points on r²SCAN's deciding structures, on 35 k-points, scaled to their own volume of WSi2: PBEsol (480 eV, lengths × 0.9988) and RPBE (480 eV, lengths × 1.011). Lengths, charges and moments are r²SCAN's. A route is a chain of hops that carries the defect on without end, at least partly along the named direction, and its migration barrier is its highest point over that defect's lowest form. Forms with W on the other element's site, beside an extra atom of that, were sought too, and a barrier counts from one if it's lowest. Hops to them weren't sought systematically, though any that turned up count, and that atom wasn't followed away. The clean interface has the crystal's composition, and a strongly bound defect may mean that a real one doesn't. Each migration barrier counts from the lowest state in its own cell, so where the interface binds the mover it can have a higher one than the crystal and still carry more.", "known_errors": "In random cases without a gap, a second search, twice as hard and on another potential, changed the easiest direction's value by 0.03 eV on average (2% of the mean value), and by over 0.1 eV in 4 of 32, and the other direction's by 0.02 eV on average (1% of the mean value), and by over 0.1 eV in 3 of 32. In tests, mostly of metals' grain boundaries, a new search in a cell of about twice the area changed the easiest direction's value by 0.15 eV on average (8% of the mean value), and by over 0.1 eV in 7 of 12, and the other direction's by 0.13 eV on average (6% of the mean value), and by over 0.1 eV in 3 of 11. One ordered boundary or interface at 0 K isn't a real one, which is more disordered and has many routes. In MoSi2 and WSi2 a defect's energy can converge slowly with the cell's size. So a weak binding's sign may differ at a lower coverage. ", "lab_check": "This sort missed its lab check, of activation energies along wires' interfaces. Differences between liners or caps were off by 0.39 eV, or 128% of their measured size. Real liners and caps are often amorphous, and ours are crystals.", "clean_interface": {"method": "r²SCAN", "surface_cells_of_wire_and_partner": [4, 9], "angle_between_their_shortest_lattice_vectors_deg": 0.2, "wire_strain_percent": 0, "partner_principal_strains_percent": [1.2, 0.4], "wire_thickness_A": 14.3, "partner_thickness_A": 9.5, "wire_atoms_in_a_full_layer": 12, "wire_atoms_added_at_the_interface": 6, "wires_outer_layers": [{"atoms": 6, "spacing_from_the_partners_first_layer_A": 1.13}, {"atoms": 12, "spacing_from_the_partners_first_layer_A": 3.4}], "pairs_across_the_interface": {"Si-N": {"shortest_A": 1.7, "within_2.18_A": {"pairs_per_nm2": 12.7, "mean_A": 1.81}}, "Si-Ti": {"shortest_A": 2.63, "within_3.25_A": {"pairs_per_nm2": 14.1, "mean_A": 2.88}}, "W-N": {"shortest_A": 2.03, "within_2.8_A": {"pairs_per_nm2": 8.5, "mean_A": 2.15}}, "W-Ti": {"shortest_A": 2.76, "within_3.86_A": {"pairs_per_nm2": 8.5, "mean_A": 2.94}}}, "work_of_parting_one_layer_within_the_wire_J_m2": 4.5, "found_by": "learned potentials' searches over translations and the number of the wire's formula units, with the lowest forms relaxed in r²SCAN. The orientation and termination were chosen, and the interface was kept sharp."}, "doubts": ["Some of these results are doubtful; see the notes after them."], "in_the_perfect_crystal": [{"defect": "the W interstitial", "searched": {"PET-MAD": {"starts": 135, "forms": 4, "paths": 788}, "r²SCAN": {"forms": 6, "paths": 3, "further_tops_looked_at": 8}}, "forms": [{"form": "A", "atoms_between_sites": ["Si", "W"], "W_atom_farthest_off_a_site": {"neighbours_A": {"Si": [2.35, 2.36, 2.36, 2.38, 2.73], "W": [2.51, 2.51, 2.81]}, "next_atom_beyond_those_A": 3.3, "Voronoi_volume_A3": 13.1, "from_the_nearest_W_site_A": 2.22}, "host_atoms_well_off_their_sites": 2, "over_the_lowest_form_eV": {"r²SCAN": 0.0}}, {"form": "B", "antisites": ["W on Si"], "atoms_between_sites": ["Si", "Si"], "W_atom_farthest_off_a_site": {"neighbours_A": {"Si": [2.48, 2.48, 2.81, 2.82, 2.82, 2.82], "W": [2.71, 2.71, 2.71, 2.71, 2.92]}, "next_atom_beyond_those_A": 3.18, "Voronoi_volume_A3": 14.7, "from_the_nearest_W_site_A": 2.44}, "host_atoms_well_off_their_sites": 3, "over_the_lowest_form_eV": {"r²SCAN": 0.19}}, {"form": "C", "antisites": ["W on Si"], "atoms_between_sites": ["Si"], "W_atom_farthest_off_a_site": {"neighbours_A": {"Si": [2.58, 2.6, 2.63, 2.63, 2.64, 2.64, 2.64, 3.21, 3.24], "W": [2.63, 2.73, 2.74, 2.74, 2.74]}, "next_atom_beyond_those_A": 4.09, "Voronoi_volume_A3": 13.4, "from_the_nearest_W_site_A": 2.55, "moment_muB": 0.44}, "host_atoms_well_off_their_sites": 2, "over_the_lowest_form_eV": {"r²SCAN": 0.84}}, {"form": "D", "antisites": ["W on Si"], "atoms_between_sites": ["Si", "Si"], "W_atom_farthest_off_a_site": {"neighbours_A": {"Si": [2.4, 2.46, 2.54, 2.67, 2.72, 2.85, 2.87], "W": [2.47, 2.65, 2.7, 2.86, 2.98]}, "next_atom_beyond_those_A": 3.54, "Voronoi_volume_A3": 13.3, "from_the_nearest_W_site_A": 2.21}, "host_atoms_well_off_their_sites": 2, "over_the_lowest_form_eV": {"r²SCAN": 0.94}}, {"form": "E", "antisites": ["W on Si"], "atoms_between_sites": ["Si"], "W_atom_farthest_off_a_site": {"neighbours_A": {"Si": [2.54, 2.55, 2.61, 2.69, 2.7, 2.88, 3.12, 3.15], "W": [2.56, 2.57, 2.75, 2.76, 2.77]}, "next_atom_beyond_those_A": 3.46, "Voronoi_volume_A3": 13.6, "from_the_nearest_W_site_A": 2.43}, "host_atoms_well_off_their_sites": 2, "over_the_lowest_form_eV": {"r²SCAN": 1.75}}, {"form": "F", "atoms_between_sites": ["Si", "Si", "W"], "W_atom_farthest_off_a_site": {"neighbours_A": {"Si": [2.12, 2.12, 2.63, 2.64, 2.64, 2.64], "W": [2.5, 2.5]}, "next_atom_beyond_those_A": 3.17, "Voronoi_volume_A3": 12.4, "from_the_nearest_W_site_A": 2.26, "Bader_charge_e": -1.04}, "host_atoms_well_off_their_sites": 1, "over_the_lowest_form_eV": {"r²SCAN": 1.83}}], "main_hops": [{"hop": 1, "between_forms": ["A", "A"], "atoms_that_move_A": [["Si", 1.45], ["Si", 1.45], ["W", 1.36]], "Si_at_the_top": {"neighbours_A": {"W": [2.28, 2.43, 2.43, 2.51], "Si": [2.34, 2.34, 2.55, 2.71]}, "next_atom_beyond_those_A": 3.21, "Voronoi_volume_A3": 12.5, "Bader_charge_e": 0.23}, "top_over_its_two_ends_eV": {"r²SCAN": [0.74, 0.74]}, "top_over_the_lowest_form_eV": {"r²SCAN": 0.74}}, {"hop": 2, "between_forms": ["A", "D"], "atoms_that_move_A": [["Si", 1.15], ["Si", 0.93]], "Si_at_the_top": {"neighbours_A": {"Si": [2.21, 2.21, 2.24, 2.3], "W": [2.41, 2.42, 2.51]}, "next_atom_beyond_those_A": 2.99, "Voronoi_volume_A3": 11.5}, "top_over_its_two_ends_eV": {"r²SCAN": [0.95, 0.01]}, "top_over_the_lowest_form_eV": {"r²SCAN": 0.95}}, {"hop": 3, "between_forms": ["D", "D"], "atoms_that_move_A": [["Si", 1.56], ["Si", 1.56], ["Si", 0.83], ["Si", 0.83]], "Si_at_the_top": {"neighbours_A": {"Si": [2.22, 2.25, 2.29, 2.32], "W": [2.43, 2.46, 2.49]}, "next_atom_beyond_those_A": 2.99, "Voronoi_volume_A3": 11.9}, "top_over_its_two_ends_eV": {"r²SCAN": [0.71, 0.71]}, "top_over_the_lowest_form_eV": {"r²SCAN": 1.65}}], "lowest_route_in_any_direction": {"hops_in_a_repeat": 4, "repeat_A": 3.21, "highest_hop": 3, "migration_barrier_eV": {"r²SCAN": 1.65, "PBEsol": 1.58, "RPBE": 1.54}}}], "at_the_interface": [{"defect": "the W interstitial", "searched": {"PET-MAD": {"starts": 366, "forms": 84, "paths": 921}, "r²SCAN": {"forms": 18, "paths": 7, "further_tops_looked_at": 17}}, "forms": [{"form": "A", "atoms_between_sites": ["W"], "W_atom_farthest_off_a_site": {"height_A": 0.18, "neighbours_A": {"N": [2.04, 2.15, 2.16]}, "next_atom_beyond_those_A": 2.49, "Voronoi_volume_A3": 13.4, "from_the_nearest_W_site_A": 2.79, "Bader_charge_e": 1.12}, "host_atoms_well_off_their_sites": 1, "over_the_lowest_form_eV": {"r²SCAN": 0.0}}, {"form": "B", "atoms_between_sites": ["Si", "W"], "W_atom_farthest_off_a_site": {"height_A": 0.26, "neighbours_A": {"N": [2.13, 2.14, 2.16]}, "next_atom_beyond_those_A": 2.51, "Voronoi_volume_A3": 12.7, "from_the_nearest_W_site_A": 2.92, "Bader_charge_e": 0.97}, "host_atoms_well_off_their_sites": 2, "over_the_lowest_form_eV": {"r²SCAN": 0.17}}, {"form": "C", "atoms_between_sites": ["W"], "W_atom_farthest_off_a_site": {"height_A": -0.1, "neighbours_A": {"N": [2.21, 2.22, 2.37], "Si": [2.44, 2.47, 2.48, 2.49, 2.7], "Ti": [2.71]}, "next_atom_beyond_those_A": 3.02, "Voronoi_volume_A3": 12.1, "from_the_nearest_W_site_A": 2.89, "Bader_charge_e": 0.71}, "host_atoms_well_off_their_sites": 1, "over_the_lowest_form_eV": {"r²SCAN": 0.24}}, {"form": "D", "atoms_between_sites": ["Si", "W"], "W_atom_farthest_off_a_site": {"height_A": -0.11, "neighbours_A": {"N": [2.19, 2.25, 2.39], "Si": [2.44, 2.47, 2.48, 2.49, 2.67], "Ti": [2.72]}, "next_atom_beyond_those_A": 3.05, "Voronoi_volume_A3": 12.1, "from_the_nearest_W_site_A": 2.93, "Bader_charge_e": 0.7}, "host_atoms_well_off_their_sites": 2, "over_the_lowest_form_eV": {"r²SCAN": 0.35}}, {"form": "E", "atoms_between_sites": ["Si", "W"], "W_atom_farthest_off_a_site": {"height_A": 0.05, "neighbours_A": {"N": [2.09, 2.13, 2.33], "Si": [2.48]}, "next_atom_beyond_those_A": 2.68, "Voronoi_volume_A3": 13.5, "from_the_nearest_W_site_A": 2.58, "Bader_charge_e": 1.02}, "host_atoms_well_off_their_sites": 2, "over_the_lowest_form_eV": {"r²SCAN": 0.41}}, {"form": "F", "atoms_between_sites": ["W"], "W_atom_farthest_off_a_site": {"height_A": 0.05, "neighbours_A": {"N": [2.09, 2.16, 2.28], "Si": [2.49]}, "next_atom_beyond_those_A": 2.69, "Voronoi_volume_A3": 13.4, "from_the_nearest_W_site_A": 2.81, "Bader_charge_e": 1.01}, "host_atoms_well_off_their_sites": 1, "over_the_lowest_form_eV": {"r²SCAN": 0.54}}, {"form": "G", "atoms_between_sites": ["Si", "W", "W"], "W_atom_farthest_off_a_site": {"height_A": 0.09, "neighbours_A": {"N": [2.12, 2.18, 2.3], "Si": [2.5, 2.58, 2.62, 2.65]}, "next_atom_beyond_those_A": 2.74, "Voronoi_volume_A3": 12.5, "from_the_nearest_W_site_A": 2.74, "Bader_charge_e": 0.94}, "host_atoms_well_off_their_sites": 3, "over_the_lowest_form_eV": {"r²SCAN": 0.55}}, {"form": "H", "atoms_between_sites": ["Si", "W"], "W_atom_farthest_off_a_site": {"height_A": -0.1, "neighbours_A": {"N": [2.22, 2.23, 2.33], "Si": [2.42, 2.48, 2.54, 2.54, 2.66], "Ti": [2.72]}, "next_atom_beyond_those_A": 2.9, "Voronoi_volume_A3": 12.0, "from_the_nearest_W_site_A": 2.83, "Bader_charge_e": 0.71}, "host_atoms_well_off_their_sites": 1, "over_the_lowest_form_eV": {"r²SCAN": 0.69}}, {"form": "I", "atoms_between_sites": ["W"], "W_atom_farthest_off_a_site": {"height_A": -0.13, "neighbours_A": {"N": [2.11, 2.13], "Si": [2.35, 2.43]}, "next_atom_beyond_those_A": 2.73, "Voronoi_volume_A3": 14.3, "from_the_nearest_W_site_A": 3.01, "Bader_charge_e": 0.61}, "host_atoms_well_off_their_sites": 1, "over_the_lowest_form_eV": {"r²SCAN": 1.22}}, {"form": "J", "atoms_between_sites": ["Si", "W"], "W_atom_farthest_off_a_site": {"height_A": -0.11, "neighbours_A": {"N": [2.15, 2.29, 2.38], "Si": [2.4, 2.44, 2.48, 2.61, 2.63], "Ti": [2.78], "W": [2.8]}, "next_atom_beyond_those_A": 3.12, "Voronoi_volume_A3": 11.9, "from_the_nearest_W_site_A": 2.69, "Bader_charge_e": 0.63}, "host_atoms_well_off_their_sites": 1, "over_the_lowest_form_eV": {"r²SCAN": 1.33}}, {"form": "K", "atoms_between_sites": ["Si", "W"], "W_atom_farthest_off_a_site": {"height_A": -0.05, "neighbours_A": {"N": [2.06, 2.19, 2.34], "Si": [2.37, 2.47]}, "next_atom_beyond_those_A": 2.98, "Voronoi_volume_A3": 14.1, "from_the_nearest_W_site_A": 3.15, "Bader_charge_e": 0.94}, "host_atoms_well_off_their_sites": 2, "over_the_lowest_form_eV": {"r²SCAN": 1.61}}, {"form": "L", "atoms_between_sites": ["Si", "Si", "W"], "W_atom_farthest_off_a_site": {"height_A": -0.09, "neighbours_A": {"N": [2.16, 2.27, 2.34], "Si": [2.42, 2.46, 2.59, 2.62, 2.64], "Ti": [2.73]}, "next_atom_beyond_those_A": 2.86, "Voronoi_volume_A3": 12.4, "from_the_nearest_W_site_A": 2.74, "Bader_charge_e": 0.68}, "host_atoms_well_off_their_sites": 2, "over_the_lowest_form_eV": {"r²SCAN": 1.75}}], "main_hops": [{"hop": 1, "between_forms": ["I", "E"], "atoms_that_move_A": [["W", 2.34], ["Si", 1.84]], "W_at_the_top": {"height_A": -0.04, "neighbours_A": {"N": [2.06, 2.17]}, "next_atom_beyond_those_A": 2.44, "Voronoi_volume_A3": 13.8, "Bader_charge_e": 0.86, "moment_muB": 0.53}, "top_over_its_two_ends_eV": {"r²SCAN": [0.7, 1.51]}, "top_over_the_lowest_form_eV": {"r²SCAN": 1.92}}, {"hop": 2, "between_forms": ["L", "J"], "atoms_that_move_A": [["Si", 1.45]], "Si_at_the_top": {"height_A": 0.1, "neighbours_A": {"N": [1.68]}, "next_atom_beyond_those_A": 2.32, "Voronoi_volume_A3": 13.6, "Bader_charge_e": 1.14}, "top_over_its_two_ends_eV": {"r²SCAN": [0.2, 0.63]}, "top_over_the_lowest_form_eV": {"r²SCAN": 1.96}}, {"hop": 3, "between_forms": ["K", "F"], "atoms_that_move_A": [["W", 2.95], ["Si", 1.35]], "W_at_the_top": {"height_A": -0.08, "neighbours_A": {"N": [2.03, 2.28, 2.45], "W": [2.52, 2.59], "Si": [2.57, 2.59], "Ti": [2.66]}, "next_atom_beyond_those_A": 2.77, "Voronoi_volume_A3": 13.4, "Bader_charge_e": 0.94}, "top_over_its_two_ends_eV": {"r²SCAN": [0.56, 1.63]}, "top_over_the_lowest_form_eV": {"r²SCAN": 2.17}}, {"hop": 4, "between_forms": ["E", "J"], "atoms_that_move_A": [["Si", 1.97], ["W", 1.82], ["Si", 0.9]], "Si_at_the_top": {"height_A": -0.11, "neighbours_A": {"N": [1.71]}, "next_atom_beyond_those_A": 2.39, "Voronoi_volume_A3": 15.5, "Bader_charge_e": 1.06}, "top_over_its_two_ends_eV": {"r²SCAN": [2.1, 1.18]}, "top_over_the_lowest_form_eV": {"r²SCAN": 2.51}}], "lowest_route_along_[-111]": {"hops_in_a_repeat": 8, "repeat_A": {"[-111]": 4.57, "the normal to [-111]": 7.85}, "highest_hop": 4, "migration_barrier_eV": {"r²SCAN": 2.51, "PBEsol": 2.6, "RPBE": 2.19}}, "lowest_route_along_the_normal_to_[-111]": {"hops_in_a_repeat": 8, "repeat_A": {"[-111]": 4.57, "the normal to [-111]": 7.85}, "highest_hop": 4, "migration_barrier_eV": {"r²SCAN": 2.51, "PBEsol": 2.6, "RPBE": 2.19}}}], "result": {"in the perfect crystal": {"migration_barrier_eV": {"r²SCAN": 1.65, "PBEsol": 1.58, "RPBE": 1.54}}, "along [-111]": {"migration_barrier_eV": {"r²SCAN": 2.51, "PBEsol": 2.6, "RPBE": 2.19}}, "along the normal to [-111]": {"migration_barrier_eV": {"r²SCAN": 2.51, "PBEsol": 2.6, "RPBE": 2.19}}, "segregation_energy_eV_negative_if_bound": {"r²SCAN": -8.4, "PBEsol": -8.77, "RPBE": -7.73}, "easiest_top_over_the_lowest_state_in_the_perfect_crystal_eV": {"r²SCAN": -5.88, "PBEsol": -6.17, "RPBE": -5.54}, "easiest_direction_less_the_perfect_crystal_eV": {"r²SCAN": 0.87, "PBEsol": 1.02, "RPBE": 0.65}, "agreement": "The methods agree on the sign. In r²SCAN, PBEsol and RPBE the migration barrier is higher along the interface. They span 0.37 eV, or 36% of the largest.", "with_the_segregation_energy_counted": {"about": "That difference plus the segregation energy is the change in the activation energy of the flux that this defect carries, while it's dilute and in equilibrium with the perfect crystal. A strongly bound one soon fills its sites, and then gains less. Another defect may carry more.", "easiest_direction_less_the_perfect_crystal_eV": {"r²SCAN": -7.53, "PBEsol": -7.75, "RPBE": -7.08}, "agreement": "The methods agree on the sign. In r²SCAN, PBEsol and RPBE that flux has a lower activation energy along the interface. They span 0.67 eV, or 9% of the largest."}, "log10_rates": {"about": "The common logarithm of (kT/h) exp(−E/kT), per second, with that migration barrier as E. The prefactor is assumed, and entropies and correlation are left out, so it may be off by a few powers of ten. It's for a defect that is already there.", "at_100_C": {"easiest direction": {"r²SCAN": -21.0, "PBEsol": -22.2, "RPBE": -16.7, "spread": 5.5}, "perfect crystal": {"r²SCAN": -9.4, "PBEsol": -8.4, "RPBE": -7.9, "spread": 1.5}}, "at_400_C": {"easiest direction": {"r²SCAN": -5.6, "PBEsol": -6.3, "RPBE": -3.2, "spread": 3.1}, "perfect crystal": {"r²SCAN": 0.8, "PBEsol": 1.3, "RPBE": 1.6, "spread": 0.8}}}}, "structures": {"of": "the W interstitial, at the interface, relaxed in r²SCAN", "cell_A": [[9.0291, 0.0, 0.0], [4.4596, 7.8509, 0.0], [0.211, 0.8546, 23.8092]], "interface_at_z_A": 11.9, "symbols": "Si Si Si Si Si Si Si Si Ti Ti Ti Ti Ti Ti Ti Ti Ti N N N N N N N N N W W W W Si Si Si Si Si Si Si Si Si Si Si Si Si Si Si Si Si Si Si Si Si Si Si Si Si Si Si Si Si Si Si Si Si Si Si Si Si Si Si Si N N N N N N N N N Ti Ti Ti Ti Ti Ti Ti Ti Ti N N N N N N N N N Ti Ti Ti Ti Ti Ti Ti Ti Ti N N N N N N N N N Si Si Si Si W W W W W W W W W W W W W W W W W W W W W W W", "lowest_form_A": [[2.98, 1.75, 22.56], [9.95, 3.0, 22.07], [7.52, 1.8, 22.16], [5.14, 3.01, 22.13], [5.26, 5.67, 22.16], [12.0, 7.0, 22.52], [9.71, 5.66, 22.11], [7.5, 7.18, 22.07], [7.49, 6.1, 19.29], [4.54, 0.87, 19.38], [6.02, 3.5, 19.3], [10.52, 6.14, 19.3], [7.53, 0.86, 19.29], [9.01, 3.5, 19.26], [4.46, 6.13, 19.27], [1.49, 0.87, 19.35], [3.0, 3.52, 19.43], [8.99, 5.24, 20.44], [10.48, 7.89, 20.37], [7.53, 2.65, 20.51], [3.0, 5.22, 20.35], [4.51, 7.88, 20.36], [1.38, 2.68, 20.33], [6.01, 5.26, 20.5], [7.47, 7.74, 20.33], [4.6, 2.68, 20.39], [5.16, 8.27, 22.36], [9.8, 8.27, 22.39], [2.99, 4.46, 22.41], [7.52, 4.4, 22.0], [8.39, 6.77, 0.74], [1.64, 0.24, 0.81], [3.88, 6.8, 0.79], [6.17, 0.26, 0.75], [6.18, 2.88, 0.67], [3.89, 4.16, 0.76], [10.65, 2.89, 0.74], [8.37, 4.16, 0.6], [9.51, 4.82, 3.01], [7.24, 6.12, 3.0], [5.02, 4.83, 2.99], [11.74, 6.12, 3.02], [7.3, 0.92, 2.99], [5.02, 2.21, 3.03], [2.79, 0.91, 3.02], [9.52, 2.21, 3.0], [1.62, 2.86, 5.29], [8.37, 4.16, 5.28], [6.15, 2.87, 5.28], [3.85, 4.16, 5.28], [3.85, 6.79, 5.28], [6.15, 0.24, 5.28], [8.38, 6.79, 5.26], [1.63, 0.24, 5.28], [2.76, 0.9, 7.56], [9.51, 2.2, 7.58], [7.28, 0.89, 7.56], [5.0, 2.2, 7.58], [4.98, 4.82, 7.51], [11.74, 6.11, 7.57], [9.5, 4.81, 7.6], [7.25, 6.14, 7.49], [8.37, 6.77, 9.81], [6.11, 7.98, 9.76], [3.84, 6.78, 9.81], [10.59, 8.04, 9.77], [6.14, 2.83, 9.85], [3.88, 4.18, 9.8], [1.64, 2.8, 9.89], [8.24, 4.28, 9.9], [4.53, 2.46, 13.27], [6.0, 5.24, 13.29], [7.64, 7.96, 13.18], [7.64, 2.55, 13.2], [9.19, 5.3, 13.18], [10.53, 7.93, 12.82], [1.57, 2.62, 13.36], [11.88, 5.38, 13.24], [4.4, 8.0, 13.17], [3.04, 1.77, 14.56], [4.46, 4.36, 14.36], [6.02, 7.06, 14.25], [6.06, 1.87, 14.5], [7.57, 4.38, 14.25], [8.93, 6.96, 14.48], [9.08, 1.79, 14.57], [10.56, 4.34, 14.5], [12.13, 6.97, 14.47], [4.56, 0.88, 15.65], [6.03, 3.52, 15.59], [7.5, 6.12, 15.57], [7.54, 0.89, 15.62], [9.01, 3.55, 15.64], [10.53, 6.14, 15.62], [1.55, 0.85, 15.66], [3.06, 3.53, 15.68], [4.52, 6.13, 15.59], [7.5, 7.86, 16.86], [4.51, 2.63, 16.89], [6.04, 5.25, 16.76], [10.53, 7.88, 16.86], [7.55, 2.63, 16.84], [9.02, 5.24, 16.84], [4.48, 7.88, 16.86], [1.55, 2.64, 16.87], [2.98, 5.25, 16.88], [9.0, 6.99, 18.06], [6.04, 1.77, 18.08], [7.5, 4.39, 18.05], [12.01, 7.0, 18.1], [9.04, 1.76, 18.07], [10.53, 4.38, 18.08], [6.0, 6.97, 18.04], [3.03, 1.76, 18.11], [4.52, 4.38, 18.06], [4.46, 0.98, 12.22], [5.33, 4.86, 11.76], [10.52, 6.07, 12.23], [7.73, 1.07, 12.21], [6.13, 5.47, 0.73], [10.63, 5.48, 0.81], [3.92, 1.57, 0.81], [8.41, 1.56, 0.73], [7.27, 3.52, 3.01], [2.75, 3.51, 3.03], [9.49, 7.45, 3.03], [4.98, 7.44, 3.03], [8.4, 1.55, 5.28], [3.89, 1.56, 5.29], [10.63, 5.47, 5.29], [6.12, 5.47, 5.28], [4.95, 7.46, 7.53], [9.48, 7.43, 7.53], [2.73, 3.5, 7.57], [7.26, 3.49, 7.58], [6.07, 5.48, 9.61], [10.61, 5.47, 9.85], [3.88, 1.49, 9.87], [8.38, 1.49, 9.86], [3.07, 3.56, 12.07], [9.32, 3.48, 11.91], [1.57, 1.03, 12.08]], "top_of_the_easiest_route_A": [[2.98, 1.75, 22.56], [9.95, 3.0, 22.07], [7.52, 1.8, 22.16], [5.14, 3.01, 22.13], [5.26, 5.67, 22.16], [12.0, 7.0, 22.52], [9.71, 5.66, 22.11], [7.5, 7.18, 22.07], [7.49, 6.1, 19.29], [4.54, 0.87, 19.38], [6.02, 3.5, 19.3], [10.52, 6.14, 19.3], [7.53, 0.86, 19.29], [9.01, 3.5, 19.26], [4.46, 6.13, 19.27], [1.49, 0.87, 19.35], [3.0, 3.52, 19.43], [8.99, 5.24, 20.44], [10.48, 7.89, 20.37], [7.53, 2.65, 20.51], [3.0, 5.22, 20.35], [4.51, 7.88, 20.36], [1.38, 2.68, 20.33], [6.01, 5.26, 20.5], [7.47, 7.74, 20.33], [4.6, 2.68, 20.39], [5.16, 8.27, 22.36], [9.8, 8.27, 22.39], [2.99, 4.46, 22.41], [7.52, 4.4, 22.0], [8.41, 6.76, 0.73], [1.66, 0.23, 0.8], [3.9, 6.79, 0.78], [6.18, 0.25, 0.74], [6.19, 2.87, 0.65], [3.91, 4.16, 0.74], [10.67, 2.88, 0.73], [8.39, 4.15, 0.59], [9.54, 4.8, 2.99], [7.28, 6.1, 2.97], [5.05, 4.81, 2.97], [11.78, 6.1, 3.0], [7.34, 0.9, 2.97], [5.06, 2.19, 3.0], [2.82, 0.89, 3.0], [9.55, 2.19, 2.98], [1.68, 2.84, 5.26], [8.42, 4.14, 5.25], [6.2, 2.84, 5.24], [3.9, 4.13, 5.25], [3.9, 6.76, 5.25], [6.2, 0.22, 5.24], [8.43, 6.77, 5.23], [1.69, 0.22, 5.24], [2.82, 0.86, 7.55], [9.58, 2.18, 7.55], [7.33, 0.86, 7.5], [5.07, 2.16, 7.54], [5.05, 4.77, 7.48], [11.78, 6.07, 7.49], [9.57, 4.79, 7.56], [7.32, 6.11, 7.46], [8.39, 6.78, 9.81], [6.14, 8.01, 9.82], [3.91, 6.69, 9.53], [10.64, 8.08, 9.71], [6.21, 2.8, 9.8], [4.0, 4.08, 9.8], [1.73, 2.74, 9.91], [8.33, 4.21, 9.79], [4.44, 2.52, 13.26], [6.05, 5.18, 13.37], [7.49, 7.99, 13.3], [7.6, 2.62, 13.23], [9.1, 5.29, 13.13], [10.09, 7.88, 12.96], [1.55, 2.65, 13.34], [11.9, 5.38, 13.31], [4.34, 8.04, 13.26], [2.9, 1.83, 14.48], [4.49, 4.33, 14.46], [6.04, 7.07, 14.27], [5.98, 1.82, 14.44], [7.54, 4.35, 14.29], [8.92, 7.02, 14.51], [9.08, 1.77, 14.55], [10.57, 4.41, 14.47], [12.04, 6.98, 14.58], [4.52, 0.9, 15.66], [6.02, 3.5, 15.61], [7.46, 6.12, 15.59], [7.5, 0.91, 15.64], [9.02, 3.54, 15.65], [10.48, 6.16, 15.68], [1.52, 0.86, 15.67], [3.02, 3.53, 15.69], [4.49, 6.14, 15.62], [7.47, 7.88, 16.86], [4.5, 2.62, 16.88], [6.01, 5.26, 16.79], [10.51, 7.88, 16.89], [7.5, 2.63, 16.84], [8.98, 5.27, 16.83], [4.47, 7.89, 16.88], [1.53, 2.65, 16.89], [2.96, 5.24, 16.89], [8.98, 6.99, 18.06], [6.02, 1.77, 18.08], [7.49, 4.38, 18.06], [12.0, 7.0, 18.11], [9.02, 1.76, 18.07], [10.51, 4.38, 18.08], [5.99, 6.98, 18.05], [3.02, 1.77, 18.11], [4.5, 4.38, 18.07], [4.23, 0.99, 12.25], [5.38, 5.05, 11.8], [10.08, 6.31, 12.08], [8.17, 1.42, 12.12], [6.15, 5.46, 0.72], [10.65, 5.47, 0.8], [3.94, 1.56, 0.79], [8.43, 1.55, 0.72], [7.3, 3.5, 2.98], [2.79, 3.5, 3.01], [9.53, 7.43, 3.01], [5.02, 7.42, 3.01], [8.45, 1.53, 5.25], [3.94, 1.53, 5.26], [10.68, 5.44, 5.25], [6.17, 5.45, 5.24], [5.03, 7.42, 7.47], [9.54, 7.39, 7.49], [2.79, 3.47, 7.54], [7.33, 3.46, 7.52], [6.16, 5.45, 9.58], [10.66, 5.49, 9.84], [3.97, 1.48, 9.78], [8.46, 1.46, 9.74], [3.07, 3.71, 12.06], [9.43, 3.57, 11.93], [12.62, 6.68, 11.93]]}, "notes_on_the_results": {"doubts": ["For the W interstitial, in the perfect crystal: its route in any direction passes a form with an atom on another element's site, and such routes weren't sought systematically."]}, "run_times": ["search for forms and paths on the learned potential PET-MAD (142 atoms): 7,975 s on 16 vCPUs (AMD EPYC).", "r²SCAN relaxations of forms, paths and saddles in the DFT code, 46 runs (82 to 142 atoms): 212 to 3,772 s each on 8 vCPUs (AMD EPYC, AMD EPYC 9755, Intel Xeon).", "search for forms and paths on the learned potential PET-MAD, 15 runs (82 to 142 atoms): 50 to 3,007 s each on 8 vCPUs (AMD EPYC, Intel Xeon).", "r²SCAN single point, with a search for lower electronic states, in the DFT code, 9 runs (142 atoms): 33 to 45 s each on one H200.", "r²SCAN single point, with a search for lower electronic states, in the DFT code, 7 runs (142 atoms): 503 to 1,217 s each on 16 vCPUs (AMD EPYC, Intel Xeon).", "PBEsol stresses of the perfect crystal, for its lattice, in the DFT code (3 atoms): 22 s on 16 vCPUs (AMD EPYC).", "PBEsol single point, with a search for lower electronic states, in the DFT code, 2 runs (142 atoms): 857 to 1,110 s each on 16 vCPUs (Intel Xeon).", "RPBE stresses of the perfect crystal, for its lattice, in the DFT code (3 atoms): 25 s on 16 vCPUs (AMD EPYC).", "RPBE single point, with a search for lower electronic states, in the DFT code, 2 runs (142 atoms): 1,016 to 1,018 s each on 16 vCPUs (Intel Xeon).", "r²SCAN single point, with a search for lower electronic states, in the DFT code, 3 runs (141 to 433 atoms): 39 to 75 s each on one H100.", "PBEsol single point, with a search for lower electronic states, in the DFT code (141 atoms): 24 s on one H200.", "RPBE single point, with a search for lower electronic states, in the DFT code, 3 runs (141 to 433 atoms): 22 to 31 s each on one H100.", "r²SCAN single point, with a search for lower electronic states, in the DFT code, 12 runs (81 to 82 atoms): 187 to 1,092 s each on 8 vCPUs (AMD EPYC, AMD EPYC 9755, Intel Xeon).", "PBEsol single point, with a search for lower electronic states, in the DFT code, 5 runs (81 to 82 atoms): 87 to 586 s each on 8 vCPUs (AMD EPYC, Intel Xeon).", "RPBE single point, with a search for lower electronic states, in the DFT code, 5 runs (81 to 82 atoms): 119 to 474 s each on 8 vCPUs (AMD EPYC, Intel Xeon).", "r²SCAN relaxation (82 atoms): 35 s on 8 vCPUs (AMD EPYC).", "r²SCAN relaxation (433 atoms): 20 s on one H100.", "PBEsol single point, with a search for lower electronic states, in the DFT code, 2 runs (432 to 433 atoms): 20 to 29 s each on one H100."]}